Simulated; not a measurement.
{"material": "I-42m Cu₂HgSiTe₄(001) on Fm-3m PbSe(100)", "family": "junctions of semiconductors and insulators", "design": {"substrate": "PbSe", "film": "Cu2HgSiTe4", "fit": 1}, "method": "One abrupt interface between two stoichiometric slabs in vacuum, at 0 K, with the film strained to the substrate. Indices are on the axes of each space group's standard setting. Each crystal was relaxed beforehand in r²SCAN+rVV10 in VASP. The learned potential PET-MAD ranked its faces and endings, and with D3 chose the arrangement, and but for magnetic metals and some other magnets set the film's thinning and inner displacements and each slab's far face, which DFT holds as they are. r²SCAN+rVV10 in our DFT code (PAW, 480 eV, dipole correction) relaxed up to 6 Å on each side of the interface, and the same atoms of each slab alone, for up to three pairs of endings. The values are those of the pair with the highest work of separation less the cost of its two cuts, which is the potential's less what the bare slabs gain in DFT. Band edges are those of the unstrained bulk crystals in HSE06, plus any spin–orbit shift, lined up by the atoms' potentials in each slab's middle, and followed to the interface along any field there. The spin–orbit shifts of PbSe and Cu₂HgSiTe₄ are HSE06's own, on that build. They're how far the whole zone's edges move, against the mean potential, when the coupling is turned on.", "check_against_measurements": {"summary": "The valence offsets were compared with published measurements on 103 pairs, whatever face was measured, and the conduction offsets on 40, many of them derived from measured gaps. They were 0.91 and 0.93 eV off (root mean square). Half of the valence offsets were within 0.38 eV, but 19 missed by over 1 eV, and the worst by 3.9 eV. Sorted afterwards, those with a face that is said to be made neutral by a partly filled plane, or with a warning of a field, did no better than predicting no change, and those with a gap of over 6 eV were about 1.2 eV off. The work and the dipole are unchecked. About a fifth of the library was added after this comparison: most of its magnets, ordered alloys and semimetals, every crystal of over 24 atoms, and those with Pr, Nd or a noble gas.", "properties": {"valence offset": {"bar": "missed, with a mean error in a change of 0.92 eV, against a bar of 0.35 and 1.76 for predicting no change", "least_change_taken_as_resolved": "0.95 eV"}, "conduction offset": {"bar": "missed, with a mean error in a change of 0.70 eV, against a bar of 0.35 and 1.42 for predicting no change", "least_change_taken_as_resolved": "0.95 eV"}}}, "known_limit": "Our DFT code often warns that a k-mesh, which is shifted off Γ, lacks the crystal's symmetry. For 107 bulk crystals with that warning, the HSE06 gaps were within 0.1 eV of VASP's. Its effect on the slabs is untested.", "warnings": ["Nothing tests how far the two crystals would react in time, or whether this interface could be grown. Other faces, endings or oxygen contents can give very different values."], "caution": "Some of these results are doubtful; see the notes after them.", "substrate": {"formula": "PbSe", "space_group": "Fm-3m", "lattice_lengths_A": [6.145, 6.145, 6.145], "face": "(100)", "cells_in_the_ending": 1, "outer_planes_before_relaxing": "PbSe, PbSe at 3.1 Å", "on_the_relaxed_bare_face": "each element's outermost atom lies at a depth of 0.0 Å for Se and 0.1 Å for Pb", "hse06_gap_eV": 0.15, "r2scan_rvv10_gap_without_spin_orbit_coupling_eV": 0.57, "spin_orbit_coupling_included": true, "bare_ionisation_energy_eV": 4.52, "bare_electron_affinity_eV": 4.36}, "film": {"formula": "Cu2HgSiTe4", "space_group": "I-42m", "lattice_lengths_A": [6.121, 6.121, 11.793], "face": "(001)", "cells_in_the_ending": 1, "outer_planes_before_relaxing": "Cu, Te₂ at 1.4 Å, HgSi at 2.9 Å (the cut goes through a plane of Cu₂, and leaves it partly filled, with Cu)", "on_the_relaxed_bare_face": "each element's outermost atom lies at a depth of 0.0 Å for Cu, 0.0 Å for Te, 1.6 Å for Hg and 1.7 Å for Si", "note": "The lattice lengths are the unstrained crystal's, and the bare levels the strained film's.", "hse06_gap_eV": 0.62, "r2scan_rvv10_gap_without_spin_orbit_coupling_eV": 0.3, "spin_orbit_coupling_included": true, "bare_ionisation_energy_eV": 4.73, "bare_electron_affinity_eV": 4.11}, "fit": "1 cell of Cu₂HgSiTe₄(001) on 2 of PbSe(100), with [100] along [001], in 37.8 Å² and 64 atoms; the film is strained by +0.4% and +0.4% in the plane and −0.5% along its normal", "values": {"valence_offset_eV": 0.22, "conduction_offset_eV": 0.69, "work_of_separation_J_per_m2": 0.53, "shortest_distance_across_A": 2.41, "interface_dipole_eV": 0.43, "alignment": "a broken gap (type III), with the lower conduction edge in PbSe and the higher valence edge in Cu₂HgSiTe₄"}, "standard_errors": {}, "definitions": {"valence_offset_eV": "The film's valence edge less the substrate's.", "conduction_offset_eV": "The film's conduction edge less the substrate's.", "work_of_separation_J_per_m2": "The energy to part the interface into two relaxed slabs, with the film still strained.", "shortest_distance_across_A": "The shortest distance between an atom of the substrate and one of the film.", "interface_dipole_eV": "How far joining raises the film's levels against the substrate's, from where a common vacuum level puts them."}, "search": ["the learned potential PET-MAD, with D3's dispersion, relaxed 32 placings, and has a work of separation of 0.49 J/m² for this one", "PbSe ends, before relaxing and in one cell of its face, in PbSe, PbSe at 3.1 Å", "Cu₂HgSiTe₄ ends, before relaxing and in one cell of its face, in Cu, Te₂ at 1.4 Å, HgSi at 2.9 Å (the cut goes through a plane of Cu₂, and leaves it partly filled, with Cu)"], "other_endings": [], "bonding": "shortest distance across 2.41 Å (Cu–Se, the film's atom first); contacts within 1.17 times their covalent radii and 0.7 Å of both atoms' shortest: Cu–Se 2.6 per nm² at 2.41 Å", "structure": {"cell_A": [[4.345, 4.345, 0.0], [-4.345, 4.345, 0.0], [0.0, 0.0, 60.48]], "symbols": "Pb Se Pb Se Pb Se Pb Se Pb Se Pb Se Pb Se Pb Se Pb Se Pb Se Pb Se Pb Se Pb Se Pb Se Pb Se Pb Se Cu Te Te Hg Si Te Te Cu Cu Te Te Hg Si Te Te Cu Cu Te Te Hg Si Te Te Cu Cu Te Te Hg Si Te Te Cu", "substrate_atoms": 32, "positions_from_the_learned_potential_A": [[2.17, 2.17, 7.52], [-0.0, 8.68, 7.5], [4.34, 4.34, 10.39], [2.17, 2.17, 10.4], [2.17, 2.17, 13.6], [0.0, 0.0, 13.6], [0.0, 0.0, 16.68], [2.17, 2.17, 16.68], [2.17, 2.17, 19.75], [0.0, 0.0, 19.75], [0.0, 0.0, 22.82], [2.17, 2.17, 22.82], [2.14, 2.17, 26.02], [0.01, 8.66, 25.91], [0.04, 8.64, 28.94], [2.1, 2.22, 28.92], [2.17, 6.52, 7.52], [-0.0, 4.34, 7.5], [-0.0, 4.34, 10.39], [2.17, 6.51, 10.4], [-2.17, 2.17, 13.6], [0.0, 4.35, 13.6], [0.0, 4.35, 16.68], [-2.17, 2.17, 16.68], [-2.17, 2.17, 19.75], [0.0, 4.35, 19.75], [0.0, 4.35, 22.82], [-2.17, 2.17, 22.82], [2.18, 6.5, 25.91], [-0.02, 4.34, 25.95], [0.03, 4.31, 28.89], [2.13, 6.43, 29.0], [-0.84, 6.48, 52.98], [1.1, 2.39, 52.96], [1.57, 6.2, 52.96], [-3.02, 4.29, 51.47], [1.33, 4.3, 51.31], [-0.69, 4.31, 49.75], [3.34, 4.29, 49.75], [-0.85, 2.13, 48.41], [-0.85, 6.47, 48.41], [1.33, 6.65, 47.07], [1.32, 1.94, 47.07], [1.34, 4.29, 45.48], [-3.02, 4.3, 45.48], [3.69, 4.3, 43.88], [-1.03, 4.3, 43.89], [-0.85, 6.47, 42.55], [-0.85, 2.13, 42.55], [1.33, 2.31, 41.2], [1.32, 6.28, 41.21], [-3.01, 4.29, 39.61], [1.33, 4.3, 39.61], [-0.65, 4.3, 38.02], [3.32, 4.3, 38.02], [-0.85, 2.13, 36.68], [-0.85, 6.47, 36.68], [1.33, 6.65, 35.33], [1.32, 1.96, 35.34], [1.23, 4.31, 33.71], [-3.05, 4.32, 33.77], [3.68, 4.1, 32.18], [-1.1, 4.39, 32.15], [-1.26, 2.03, 31.26]], "relaxed_positions_A": [[2.17, 2.17, 7.52], [-0.0, 8.68, 7.5], [4.34, 4.34, 10.39], [2.17, 2.17, 10.4], [2.17, 2.17, 13.6], [0.0, 0.0, 13.6], [0.0, 0.0, 16.68], [2.17, 2.17, 16.68], [2.17, 2.17, 19.75], [0.0, 0.0, 19.75], [0.0, 0.0, 22.82], [2.17, 2.17, 22.82], [2.16, 2.17, 26.0], [-0.01, 8.67, 25.91], [0.06, 8.65, 28.91], [2.11, 2.18, 28.93], [2.17, 6.52, 7.52], [-0.0, 4.34, 7.5], [-0.0, 4.34, 10.39], [2.17, 6.51, 10.4], [-2.17, 2.17, 13.6], [0.0, 4.35, 13.6], [0.0, 4.35, 16.68], [-2.17, 2.17, 16.68], [-2.17, 2.17, 19.75], [0.0, 4.35, 19.75], [0.0, 4.35, 22.82], [-2.17, 2.17, 22.82], [2.2, 6.49, 25.88], [-0.04, 4.34, 25.95], [0.03, 4.32, 28.89], [2.16, 6.44, 29.01], [-0.84, 6.49, 52.99], [1.1, 2.4, 52.97], [1.56, 6.22, 52.97], [-3.02, 4.31, 51.48], [1.32, 4.31, 51.31], [-0.69, 4.32, 49.76], [3.34, 4.3, 49.76], [-0.85, 2.14, 48.42], [-0.85, 6.49, 48.42], [1.33, 6.66, 47.08], [1.32, 1.95, 47.08], [1.33, 4.31, 45.49], [-3.02, 4.31, 45.49], [3.69, 4.31, 43.89], [-1.03, 4.32, 43.9], [-0.85, 6.48, 42.55], [-0.85, 2.14, 42.55], [1.33, 2.32, 41.21], [1.32, 6.3, 41.21], [-3.01, 4.31, 39.62], [1.33, 4.31, 39.62], [-0.66, 4.31, 38.02], [3.32, 4.32, 38.03], [-0.85, 2.14, 36.68], [-0.85, 6.49, 36.68], [1.32, 6.66, 35.35], [1.32, 1.97, 35.35], [1.25, 4.32, 33.74], [-3.05, 4.32, 33.77], [3.67, 4.13, 32.18], [-1.08, 4.39, 32.17], [-1.28, 2.04, 31.24]], "largest_force_eV_per_A": 0.04}, "notes_on_the_results": {"warnings": ["Spin–orbit coupling may close or invert PbSe's gap, so its edges may be out by a few tenths of an eV.", "Cu₂HgSiTe₄'s bare levels, and so the dipole, are those of its partly filled plane, and may be far from a real surface's. So may the line-up, where the crystals hardly bond.", "The gap is broken only by edges that were corrected afterwards, with no charge allowed to follow.", "Alone, the slab of Cu₂HgSiTe₄ has rearranged, moving an atom of Cu by 1.3 Å. Its bare levels are that slab's, and the work is measured against it.", "The comparison with measurements had no search of the whole zone, and took every spin–orbit shift from r²SCAN, so it doesn't test how the edges of PbSe and Cu₂HgSiTe₄ are found here."]}, "run_times": ["structure search with the learned potential PET-MAD and D3 (64 atoms): 105 s on 16 vCPUs (AMD EPYC).", "r²SCAN+rVV10 potentials and edges of a bulk crystal in our DFT code, 2 runs (2 to 8 atoms): 4 to 10 s each on 16 vCPUs (AMD EPYC).", "HSE06 band edges of a bulk crystal in our DFT code, 2 runs (2 to 8 atoms): 6 to 24 s each on 16 vCPUs (AMD EPYC).", "r²SCAN+rVV10 relaxation of a slab in our DFT code, 3 runs (32 to 64 atoms): 99 to 215 s each on 16 vCPUs (Intel Xeon).", "r²SCAN+rVV10 single point of a slab in our DFT code, 3 runs (32 to 64 atoms): 15 to 122 s each on 16 vCPUs (AMD EPYC, Intel Xeon).", "HSE06 band edges of PbSe, at listed points and over the zone, in our DFT code (2 atoms): 9 s on 16 vCPUs (Intel Xeon).", "HSE06 band edges of PbSe over the zone, without and with spin–orbit coupling, each started from r²SCAN, in our DFT code (2 atoms): 41 s on 16 vCPUs (Intel Xeon).", "HSE06 band edges of Cu₂HgSiTe₄, at listed points and over the zone, in our DFT code (8 atoms): 18 s on 16 vCPUs (Intel Xeon).", "HSE06 band edges of Cu₂HgSiTe₄ over the zone, without and with spin–orbit coupling, each started from r²SCAN, in our DFT code (8 atoms): 252 s on 16 vCPUs (Intel Xeon)."]}